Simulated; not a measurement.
{"formula": "TiIrSn", "space_group": "Pnma", "property": "orbital make-up of the electronic states", "method": {"name": "r²SCAN, with Löwdin's projections of the states", "program": "our DFT code", "known_error": "In our tests on 61 crystals, our DFT code and VASP agreed within 0.05 eV on a centre and 1 point on a share nine times in ten, but another choice of orbitals often changes a share by 10 to 60% of itself, and typically moves a centre by 0.1 eV, or by 0.3 for an early metal's d and 0.7 for a metal's p."}, "notes": ["Our DFT code projects the states on free atoms' orbitals, made orthogonal by Löwdin's method, and our own script averages over energy, so counts and shares are approximate.", "A shell's centre is the mean energy of the middle 80% of its filled states, over all its element's atoms, and its marks are the means around their 10% and 90% points. Its count includes its share of the bonds, so a formally empty shell has one too.", "Energies are from the Fermi level, and states are counted down to −12 eV, or −17 for Ti 3d, Sn 5s and Sn 5p. A shell may have gaps between its marks, so its centre is a mean and needn't be a level. Weight in a distant band can pull a mark far out, and the centre too.", "Densities of states are of both spins, and are converged to about 5%, except beside narrow peaks and in dips. Those at the Fermi level are averaged over about 0.1 eV, so beside a steep edge they take in its tail.", "The rest of the states lies in shells that aren't named, such as most elements' outer s, or in no orbital, as between the atoms. Most metals' empty p shells aren't projected on, so their neighbours' counts and shares take in part of that weight.", "These states are calculated without spin–orbit coupling, which would split Ir 5d and Sn 5p.", "The remaining notes are on the crystal's structure and ground state.", "The crystal lies 261 meV per atom above another structure of this formula, one built by analogy with a form of TiRhSn, in space group Cm."], "caution": "The crystal's structure or ground state is in some doubt; see the notes after the results.", "structure": {"cell": {"a": 6.614, "b": 4.13, "c": 7.867}, "sites": [["Ti", "4c", 0.0329, 0.25, 0.2417], ["Ir", "4c", 0.1182, 0.25, 0.5843], ["Sn", "4c", 0.2134, 0.25, 0.913]], "relaxed_in": "r²SCAN", "starting_structure": "a guess, made by putting other elements into a known structure and scaling its cell"}, "values": {"filled_shells": {"Ti 3d": {"electrons_per_atom": 2.9, "centre_eV": -2.16, "lower_mark_eV": -5.3, "upper_mark_eV": -0.4}, "Ir 5d": {"electrons_per_atom": 8.1, "centre_eV": -3.35, "lower_mark_eV": -5.3, "upper_mark_eV": -1.5}, "Sn 5s": {"electrons_per_atom": 1.4, "centre_eV": -8.54, "lower_mark_eV": -10.1, "upper_mark_eV": -3.4}, "Sn 5p": {"electrons_per_atom": 3.0, "centre_eV": -3.88, "lower_mark_eV": -6.4, "upper_mark_eV": -1.2}}, "states_at_the_fermi_level_per_eV_per_atom": 0.55, "mean_states_per_eV_per_atom_in_ranges_from_the_fermi_level": {"−1.5 to 0 eV": 0.55, "−0.3 to 0 eV": 0.45, "0 to 0.3 eV": 0.65, "0 to 1.5 eV": 1.17}, "shares_at_the_fermi_level_percent": {"Ti 3d": 52, "Ir 5d": 28, "Sn 5p": 13, "Sn 5s": 1, "the rest": 5}, "states_at_the_fermi_level_per_eV_per_atom_of_its_element": {"Ti 3d": 0.86, "Ir 5d": 0.47, "Sn 5s": 0.021, "Sn 5p": 0.22}}, "ground_state": {"method": "r²SCAN", "program": "our DFT code", "energy_above_hull_meV_per_atom": 261, "magnetic_order": "none"}, "notes_on_the_results": {"notes": ["Within 1.5 eV of the Fermi level the density of states, per eV and atom and averaged over about 0.1 eV, is highest (1.88) at +1.10 eV. Within 1.5 eV of the Fermi level it is lowest (0.33) at −0.45 eV.", "The remaining notes are on the crystal's structure and ground state.", "The crystal's relaxation moved far from the starting structure.", "Started from a learned potential's guess instead, DFT relaxes the crystal into another form, with space group P6_3/mmc and 16.93 Å³ per atom, which is 74 meV per atom lower."]}, "run_times": {"this_property": ["Our DFT code, r²SCAN single point with density of states (12 atoms, 270 k-points, 1,440-point k-mesh for the density of states): 74 s on 16 vCPUs (Intel Xeon)."]}}